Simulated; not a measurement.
{"film": "amorphous InGaZnO₄ (cooled at 270 K/ps)", "defect": "an oxygen vacancy", "series": "Oxygen vacancies in amorphous InGaZnO₄ (cooled at 270 K/ps), from site to site", "method": "Plane-wave PAW DFT in our DFT code, at the one k-point (¼, ¼, ¼) and at the film's own fixed lattice. r²SCAN found the structures, with the middle of a smooth cutoff at 330 eV in the searches and then at 540 eV. HSE06, DD-PBE0 and HISS are single points at those structures, at 510 eV. DD-PBE0 has 1/ε∞ = 0.279 of exact exchange, by the film's calculated ε∞, and HISS is a double range-separated hybrid. An even number of electrons was relaxed without spin, and then tested for a lower magnetic state in r²SCAN, but in the hybrids only at saddles with a narrow gap. \"HSE06, relaxed\" is no single point, but has each structure converged again in HSE06. At each charge DFT relaxed starting structures about the site, and for a full shell that stayed there a learned potential proposed more. The lowest form at the site was taken, which needn't be the lowest in the cell. Where hops were searched, it then settled, step by step, into any lower minimum that it reaches with its electrons kept, either over less than 0.2 eV or, if that minimum is no hop away, by a way no higher than its lowest hop. Values are for the settled form unless they say otherwise. A vacancy lies at that O site of the perfect film which is left over when all O are matched to those by the least movement, so it can move while trapped electrons stay on some of the same metals. An ionised one often settles at another site, and its main level then includes that move. Annealing, which wasn't done, would let an ionised one find lower sites and the glass close up further about it, and so raise its levels. A hop moves an O or H by over 1.5 Å to another site, or changes what an H is bonded to. It keeps any trapped electrons at every minimum and saddle on its way, and in r²SCAN has a barrier back of at least 0.15 eV. Its barrier is r²SCAN's highest saddle over the start, with no zero-point energy or correction for images. Where it has several, those within 0.1 eV of that one were tested too, and some lower ones, as where its prefactor is large. Its rate adds the waiting time over any of them that lengthens the wait by a quarter or more in some method. An untested one may still be the slowest. A rate is along that one way, and counts no time in any minimum but the start. A hop's end may fall further. A single hop may be undone, so these aren't the activation energies of diffusion. Climbing-image nudged elastic bands (NEBs) ran towards the likeliest neighbouring minima. A saddle was sought at each hump, and any that converged was relaxed down both sides, until saddles, or NEBs with no hump, joined the two ends, or a few rounds had run. The lowest hops found are given, with each sort of end in turn. Rates are from harmonic transition-state theory with quantum modes and no thermal expansion, times Skodje and Truhlar's tunnelling factor for a parabolic barrier. A prefactor is one saddle's rate divided by exp(−barrier/kT), so it includes the zero-point energy, which the barrier leaves out. Every method's rate has r²SCAN's prefactor, in which any other mode within 15 cm⁻¹ of zero counts as 15. The modes are the whole cell's, at the lower cutoff. Structures and charges are r²SCAN's. In, Ga and Zn count as bonded to O within 2.65, 2.35 and 2.5 Å, and to H within 2.45, 2.2 and 2.25. A bond to O is broken or made if it passes that by 0.15 Å on both sides. Coordinates are in Å from the O, the vacant site, the H or the middle of two H.", "film's_making": "The film is modelled by 8 cubic, periodic and stoichiometric cells of 168 atoms, with no surface and no hydrogen of their own. A learned potential cooled each from a melt, at 270 K/ps from 1,900 to 700 K, at no pressure. r²SCAN relaxed the cells to zero pressure, though a cube keeps a shear stress of about 1 GPa, and aged them: it put a vacancy (neutral, and +2) or a proton at each O, or a hydride beside each metal atom, relaxed, undid that and relaxed again, and kept any form that was over 0.04 eV lower with no O–O or metal–metal bond. A wider search can still find lower ones. A sputtered or ALD film isn't made so, and its structure may differ.", "known_errors": "At 34 sites r²SCAN's search was repeated with twice the effort and another seed. Of their 50 lowest barriers, 37 stayed within 0.05 eV. The rest moved by a median of 24%, and three several-fold, mostly as the defect began in another form. At the full cutoff and with opposite finite differences, 12 hops' r²SCAN prefactors moved by 0.08 of a decade (root mean square; 20%), but the harmonic approximation itself wasn't tested. Converged again in cells eight times as large, in r²SCAN at the lower cutoff, 61 barriers moved by 0.10 eV (root mean square; 12% of their mean), and most where the defect rearranges the film widely. Nine more had saddles whose filled level lay over r²SCAN's conduction edge or within 0.3 eV of it, and at least four of those ionised. Even with their electrons kept at the defect, the nine fell by 25% on average (17% in HSE06 at those structures), and two by over 75%. At the same structures, 31 r²SCAN barriers differed in VASP by 0.05 eV (root mean square; 6%). Against the RPA at the same structures, 36 barriers of defects with H were on average 12% lower in r²SCAN, and 7 to 8% in HSE06 and DD-PBE0, while HISS's scattered by 12%. For 24 of bare vacancies, the root mean square difference was 5% in HSE06 and DD-PBE0, 10% in r²SCAN and 14% in HISS. ", "lab_check": "We found no measured barrier or rate that is known to be this defect's, so these values are unchecked. Models of films' anneals and transistors' drift that were built on like calculations have missed their tests against measurements.", "cell": {"atoms": "In24 Ga24 Zn24 O96", "side_Å": 12.91, "film's_density_g/cm³": 5.75}, "site": "cell 6, site 100 (In2GaZn), an O that was chosen at random, apart from its cell's others", "charges": [{"charge": "+2", "start": {"vacant_O_site_in_the_perfect_film,_which_isn't_the_chosen_one": {"its_metals_(and_how_many_O_each_has)": "Zn at 2.06 Å (5 O), In at 2.10 Å (6 O), Zn at 2.12 Å (5 O), In at 2.21 Å (6 O)", "Bader_charge_e": -1.27, "electron's_potential_energy_over_the_mean_at_O_eV": 0.61}}, "search": "19 relaxations at neighbouring places, 59 NEBs and 51 saddles", "hops": [{"hop": "the vacancy moves", "saddles_on_the_way": 1, "film's_change": {"furthest_move": "O by 1.82 Å", "move_over_0.5_Å": "3 O and 1 Zn", "bonds_broken": "1 Ga–O and 1 Zn–O", "bonds_made": "3 Zn–O"}, "saddle": {"its_unstable_mode_moves_most": "O", "moving_O's_metals": "Zn at 1.92 Å (4 O), In at 2.02 Å (5 O), Zn at 2.25 Å (5 O)", "atoms_within_3.5_Å_of_the_moving_O_xyz": "O 0.00 0.00 0.00; Zn -0.30 0.31 1.87; In 0.30 -1.12 -1.65; Zn -1.78 1.31 -0.42; Ga 2.33 1.05 0.30; O -0.87 0.96 -2.27; O 1.27 1.52 1.81; O -2.15 0.91 1.65; O 0.31 -2.88 -0.23; O -0.58 2.96 -0.37; Ga 0.32 2.35 -1.95; O 1.98 1.97 -1.31; O 3.24 -0.38 -0.44; O 0.26 -0.95 3.23; O -1.90 -2.50 1.29; Zn -2.96 -0.96 1.41; In 0.01 -2.79 1.97", "imaginary_wavenumber_cm⁻¹": 147}, "end": {"metals_about_the_emptied_site": "InGaZn"}, "end_over_the_start_eV": {"r²SCAN": -0.03, "HSE06": -0.07, "DD-PBE0": -0.08, "HISS": -0.16, "HSE06, relaxed": -0.08}, "barrier_eV": {"r²SCAN": 0.47, "HSE06": 0.48, "DD-PBE0": 0.49, "HISS": 0.53, "HSE06, relaxed": 0.48}, "barrier's_range_across_methods": {"eV": 0.06, "percent_of_their_mean": 13}, "zero-point_change_eV": -0.02, "rates": {"100 °C": {"prefactor_THz": 6.2, "log10_of_the_rate_per_second": {"r²SCAN": 6.5, "HSE06": 6.2, "DD-PBE0": 6.1, "HISS": 5.6, "HSE06, relaxed": 6.3}, "range_in_decades": 0.9}, "250 °C": {"prefactor_THz": 5.9, "log10_of_the_rate_per_second": {"r²SCAN": 8.3, "HSE06": 8.1, "DD-PBE0": 8.0, "HISS": 7.7, "HSE06, relaxed": 8.1}, "range_in_decades": 0.6}, "400 °C": {"prefactor_THz": 5.7, "log10_of_the_rate_per_second": {"r²SCAN": 9.3, "HSE06": 9.1, "DD-PBE0": 9.1, "HISS": 8.8, "HSE06, relaxed": 9.1}, "range_in_decades": 0.5}}}, {"hop": "the vacancy moves", "saddles_on_the_way": 2, "film's_change": {"furthest_move": "O by 1.78 Å", "move_over_0.5_Å": "3 O, 1 Ga and 1 Zn", "bonds_broken": "1 In–O and 1 Ga–O", "bonds_made": "1 In–O and 1 Ga–O"}, "saddle": {"its_unstable_mode_moves_most": "O", "moving_O's_metals": "Zn at 1.88 Å (4 O), In at 1.99 Å (5 O), In at 2.37 Å (6 O)", "atoms_within_3.5_Å_of_the_moving_O_xyz": "O 0.00 0.00 0.00; Zn -1.26 0.69 -1.22; In 0.58 -1.11 1.55; In 1.14 -1.09 -1.77; O 1.73 0.91 -1.59; O 1.55 -2.20 -0.07; In 2.60 1.16 0.42; O -0.94 -0.85 -2.63; O -1.69 1.53 1.83; O -3.13 0.51 -0.70; O -0.86 2.32 -2.15; O 2.73 -0.59 1.89; Ga -3.21 0.77 1.07; O 0.54 -0.17 3.43; O -0.66 -2.66 2.17", "imaginary_wavenumber_cm⁻¹": 95}, "end": {"metals_about_the_emptied_site": "InGaZn"}, "end_over_the_start_eV": {"r²SCAN": 0.84, "HSE06": 0.82, "DD-PBE0": 0.82, "HISS": 0.87, "HSE06, relaxed": 0.81}, "barrier_eV": {"r²SCAN": 1.22, "HSE06": 1.22, "DD-PBE0": 1.22, "HISS": 1.26, "HSE06, relaxed": 1.22}, "barrier's_range_across_methods": {"eV": 0.05, "percent_of_their_mean": 4}, "zero-point_change_eV": 0.0, "rates": {"100 °C": {"prefactor_THz": 8.5, "log10_of_the_rate_per_second": {"r²SCAN": -3.5, "HSE06": -3.5, "DD-PBE0": -3.6, "HISS": -4.1, "HSE06, relaxed": -3.5}, "range_in_decades": 0.6}, "250 °C": {"prefactor_THz": 9.0, "log10_of_the_rate_per_second": {"r²SCAN": 1.2, "HSE06": 1.2, "DD-PBE0": 1.2, "HISS": 0.8, "HSE06, relaxed": 1.2}, "range_in_decades": 0.5}, "400 °C": {"prefactor_THz": 9.2, "log10_of_the_rate_per_second": {"r²SCAN": 3.8, "HSE06": 3.9, "DD-PBE0": 3.8, "HISS": 3.5, "HSE06, relaxed": 3.8}, "range_in_decades": 0.4}}}, {"hop": "the vacancy moves", "saddles_on_the_way": 3, "at_the_highest": "a rearrangement on the way", "film's_change": {"furthest_move": "O by 1.52 Å", "move_over_0.5_Å": "10 O, 3 Zn and 2 In", "bonds_broken": "6 In–O, 3 Ga–O and 5 Zn–O", "bonds_made": "6 In–O, 1 Ga–O and 4 Zn–O"}, "saddle": {"its_unstable_mode_moves_most": "O", "moving_O's_metals": "Zn at 1.85 Å (4 O), In at 2.00 Å (5 O)", "atoms_within_3.5_Å_of_the_moving_O_xyz": "O 0.00 0.00 0.00; Zn -0.72 1.27 1.14; In 1.80 -0.88 0.11; O 0.61 -1.64 -2.15; O 0.64 2.75 1.22; In 0.01 0.12 -3.13; Zn -2.10 -1.68 -1.69; O 2.26 -0.18 2.38; O 3.08 1.15 0.10; O -1.99 -0.08 -2.68; Ga 2.03 2.64 -0.09; O -2.78 -0.82 1.68; In -0.38 -3.25 1.00; O -2.50 2.18 0.94; O -2.04 -2.80 -0.13", "imaginary_wavenumber_cm⁻¹": 81}, "end": {"metals_about_the_emptied_site": "In2GaZn"}, "end_over_the_start_eV": {"r²SCAN": 0.91, "HSE06": 0.93, "DD-PBE0": 0.95, "HISS": 1.01}, "barrier_eV": {"r²SCAN": 1.3, "HSE06": 1.33, "DD-PBE0": 1.36, "HISS": 1.45, "HSE06, relaxed": 1.32}, "barrier's_range_across_methods": {"eV": 0.15, "percent_of_their_mean": 11}, "zero-point_change_eV": -0.03, "rates": {"100 °C": {"prefactor_THz": 19.0, "log10_of_the_rate_per_second": {"r²SCAN": -4.3, "HSE06": -4.7, "DD-PBE0": -5.1, "HISS": -6.3, "HSE06, relaxed": -4.5}, "range_in_decades": 2.0}, "250 °C": {"prefactor_THz": 17.0, "log10_of_the_rate_per_second": {"r²SCAN": 0.7, "HSE06": 0.4, "DD-PBE0": 0.2, "HISS": -0.7, "HSE06, relaxed": 0.5}, "range_in_decades": 1.4}, "400 °C": {"prefactor_THz": 17.0, "log10_of_the_rate_per_second": {"r²SCAN": 3.5, "HSE06": 3.3, "DD-PBE0": 3.1, "HISS": 2.4, "HSE06, relaxed": 3.3}, "range_in_decades": 1.1}}, "notes": ["At the end, relaxing in HSE06 led to another structure, with a move of 0.8 Å, so that has no value."]}]}, {"charge": "0", "start": {"vacant_O_site_in_the_perfect_film": {"its_metals_(and_how_many_O_each_has)": "Ga at 1.83 Å (4 O), Zn at 2.03 Å (5 O), In at 2.20 Å (5 O), In at 2.27 Å (6 O)", "Bader_charge_e": -1.3, "electron's_potential_energy_over_the_mean_at_O_eV": -0.07}, "trapped_electrons": {"of_the_highest_filled_level": "Ga with 3 O has 24% (and gains 0.70 e), In with 4 O has 11% (and gains 0.35 e)", "closest_of_those_metals": "Ga–In at 2.85 Å, against 3.40 in the perfect film"}}, "search": "13 relaxations at neighbouring places, 20 NEBs and 19 saddles", "ionising": "It can give electrons to the conduction band. In r²SCAN the lowest such way found has its top 0.11 eV over the start. That is only an upper bound, and has no rate, since the band lies well over its true edge at this k-point. That way is lower than any hop that was found at this charge, so in r²SCAN it would probably ionise first.", "hops": [{"hop": "the vacancy moves", "saddles_on_the_way": 3, "film's_change": {"furthest_move": "O by 2.46 Å", "move_over_0.5_Å": "2 O and 1 Zn", "bonds_broken": "2 In–O and 2 Zn–O", "bonds_made": "1 In–O, 1 Ga–O and 1 Zn–O"}, "saddle": {"its_unstable_mode_moves_most": "O", "moving_O's_metals": "Zn at 1.94 Å (4 O), In at 2.10 Å (4 O), In at 2.22 Å (4 O)", "atoms_within_3.5_Å_of_the_moving_O_xyz": "O 0.00 0.00 0.00; Zn -0.77 1.45 1.03; In 1.80 -0.98 0.45; In -0.23 0.49 -2.15; O 0.43 -1.40 -2.51; O 2.21 0.27 2.13; Ga 2.02 2.01 -1.21; O 0.50 2.90 1.02; O -2.17 -0.03 -2.48; O -2.95 -0.60 1.42; In -0.66 -3.15 0.98; O -0.89 1.06 3.16; Zn -1.74 -0.71 2.91", "imaginary_wavenumber_cm⁻¹": 156}, "end": {"trapped_electrons": {"of_the_highest_filled_level": "In with 4 O has 18% (and gains 0.55 e), In with 4 O has 16% (and gains 0.52 e)", "closest_of_those_metals": "In–In at 2.83 Å, against 3.15 in the perfect film"}, "metals_about_the_emptied_site": "In2Zn2"}, "end_over_the_start_eV": {"r²SCAN": -0.95, "HSE06": -1.14, "DD-PBE0": -1.19, "HISS": -1.42, "HSE06, relaxed": -1.15}, "barrier_eV": {"r²SCAN": 0.69, "HSE06": 0.78, "DD-PBE0": 0.89, "HISS": 1.0, "HSE06, relaxed": 0.8}, "barrier's_range_across_methods": {"eV": 0.31, "percent_of_their_mean": 37}, "zero-point_change_eV": -0.03, "rates": {"100 °C": {"prefactor_THz": 300.0, "log10_of_the_rate_per_second": {"DD-PBE0": 2.4}}, "250 °C": {"prefactor_THz": 300.0, "log10_of_the_rate_per_second": {"DD-PBE0": 5.9}}, "400 °C": {"prefactor_THz": 310.0, "log10_of_the_rate_per_second": {"DD-PBE0": 7.8}}}, "notes": ["At the saddle, in r²SCAN, HSE06, HISS and relaxed HSE06, the highest filled level lies over the conduction edge or within 0.3 eV of it, so in a larger cell the band may take its electrons.", "At the saddle, in HISS, two electrons are unpaired, though the structure was found without spin.", "At the saddle, the program warns of gap_may_close in HISS and relaxed HSE06."]}]}], "note_on_the_runs": "A run of rough relaxations has up to four, with the time of all and the steps of the longest.", "run_times": ["rough r²SCAN relaxations of a search, in our DFT code, 10 runs (167 atoms): 50 to 546 s each on 8 vCPUs (AMD EPYC, Intel Xeon).", "rough r²SCAN bands, with their saddles and descents, in our DFT code, 79 runs (167 atoms): 100 to 1,741 s each on 8 vCPUs (AMD EPYC, Intel Xeon).", "r²SCAN saddle search and single point, in our DFT code, 5 runs (167 atoms): 274 to 510 s each on 8 vCPUs (AMD EPYC, Intel Xeon).", "single points in HSE06, DD-PBE0, HISS, with the search for lower states, in our DFT code, 8 runs (167 atoms): 37 to 150 s each on one H200.", "HSE06 saddle search and single point, in our DFT code, 4 runs (167 atoms): 33 to 37 s each on one H200.", "r²SCAN relaxation and single point, in our DFT code, 4 runs (167 atoms): 229 to 311 s each on 8 vCPUs (AMD EPYC).", "HSE06 relaxation and single point, in our DFT code, 4 runs (167 atoms): 19 to 57 s each on one H200.", "the whole cell's rough r²SCAN force constants, by finite differences, in our DFT code, 6 runs (167 atoms): 164 to 208 s each on one H200."]}